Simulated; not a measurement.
{"series": "Thermal ALD on CoSi₂(110) with SiH4", "what_changes": "the metal's precursor", "about": "These values are gathered from the members' own records, and the series may have further members that aren't given here. A pair of members is compared in the methods that have both. The methods disagree on it if two put it in opposite orders, each by more than any stated margin, and it's otherwise too close to tell if one is within that margin. Signs are counted likewise. A percentage is null where the mean size is within the margin. Agreement between methods doesn't show that they're right.", "quantities": [{"quantity": "the lowest temperature at which the film grows, limited or not, in K", "methods_and_checks": ["Our own mean-field simulations of thermal ALD on one face of the film, every 25 °C from 50 to 650 °C, with rate constants from plane-wave DFT: rev-vdW-DF2's structures and vibrations, and each functional's single points. Doses are 10 Pa of the precursor for 2 s and 100 Pa of each co-reactant for 10 s. optB88-vdW is close kin to rev-vdW-DF2, and RPBE has no dispersion, which can give a molecule a false barrier to landing. The model has only the film's own surface and buries free carbon only where a quantity says so, so it can miss the decomposition that ends a real window. It assumes that by-products never return, so that an uphill cycle can run, that a dose of Si or B limits itself, and that just one layer of a compound film can react in a cycle, and mixes freely. It also assumes that H and a co-reactant's own species don't crowd the precursor's, though in DFT's layers they do. Many windows rest on that, so a note gives rev-vdW-DF2's value with shared crowding where it differs. Each cycle has its own list of steps, whose choice can change a carbon-bearing precursor's growth hundreds of times, and decide whether there is any. A full layer can jam, since a step's products need their whole size in it, which can give a false lack of growth. Growth can be very sensitive to those sizes: making one residue 7% smaller cut one cycle's a hundredfold, and giving fragments that differ only in H their own sizes, in place of one, moved some onsets by over 200 K, in several functionals alike. Growth counts as the film's where it's near its composition, the precursor doesn't go on depositing with its residues, and no one foreign solid stays favoured, with over one atom a nm² of its foreign elements on the face, through all the doses (in unlimited growth, the precursor's) of the last cycle, or of most of the last ones where they swing. One usually is after some dose, so a real film may be impure. Growth doesn't count as self-limited where a longer dose of the precursor, or of a co-reactant with Al or Zn, was found to raise the deposit steeply, to several layers. All four functionals put every checked deposition from a halide, a carbonyl or RuO4 too far uphill, by about half of its enthalpy's mean size, so a lack of growth, or etching, may be false even where they agree. This model missed our pass mark against published processes (70% of each outcome right, and temperatures within 50 K, better than guessing their median and 75% in order). So did an earlier version, whose cases guided its changes. It ran at its own doses, on flat faces, and is fitted to no case, but wasn't built blind to any. Growth counted, self-limited or not, at any temperature that the paper tried, unless one foreign solid stayed favoured. The figures are rev-vdW-DF2's. Its new cases are too few for a pass. Of 6 processes that grew the metal, it grew it in 3, but all of those are just old cases with one more dose. In 6 that grew an oxide or a nitride, it grew no metal, but nothing else either. For 7 precursors, its temperatures of decomposition were a mean 219 K from the published ones (42% of the absolute temperature; +162 K with its sign), or 120 K (23%; +40 K) if their carbon can become graphite, against 85 K for guessing their median. Many of the published ones are only upper bounds, and one is disputed. On the old cases, which are no test of the changes, it grew the metal in 19 of the 24 that did (RPBE in 4, and rev-vdW-DF2 in 2 if every adsorbate crowds every other), and wrongly in 3 of the 11 that didn't. It was off by 78 K (16%; +58 K) in 18 lowest reported temperatures of growth, against 47 K for guessing, and by 267 K (50%; +255 K) in 8 of decomposition, or 126 K (24%; +37 K) with graphite, against 86 K. Temperatures outside 50 to 650 °C count as those ends, and without graphite 9 of the 15 precursors didn't decompose below 650 °C. Most of the processes that grew the metal burn the ligands of Ru, Rh or Ir, and none confirms the model's growth from a chloride, or of a silicide or an aluminide. The model also missed our pass mark on published processes for Co, Cu, Ni, Pt, W and four nitrides, with no silicide or aluminide among them. They were listed beforehand, but the model was then changed after runs on closely related cycles, and a few weren't calculated. In rev-vdW-DF2 it grew the metal in 13 of 15 that did (7 if every adsorbate crowds every other, and 4 in RPBE), though two of those were only a Cu precursor's own decomposition. The count stayed at 13 until more of nitrogen's steps were added, which made it 14, but that came after these results had been seen, so the gain is no test. It grew the metal in just 2 of 12 more that had been set aside as poorer tests. It grew a conducting nitride in 2 of 10 that did, and only from 450 °C. Of 28 that gave an oxide, another nitride or nothing, it wrongly grew the conductor in 11 (4 with that crowding), and nothing in 14. With O₂ or O₃ as the only co-reactant, all 12 processes of Co, Cu, Ni and W really gave oxides, but it gave the metal in 7. It was off by a mean 122 K (23% of the absolute temperature; +89 K with its sign) in 11 lowest reported temperatures of growth, most of all on the nitrides, against 79 K for guessing their median. In 11 temperatures of decomposition, many only bounds and none on Cu or Ni, it was off by 264 K (51%; +264 K), or 135 K (26%; +84 K) with graphite, against 66 K. Those figures count as 650 °C the 2 that didn't grow below that, and the 7 that didn't decompose (1 with graphite)."], "members": [{"member": "Co(CH2CHCH2)(CO)3", "note": "None up to 923 K in rev-vdW-DF2, r²SCAN+rVV10, optB88-vdW and RPBE. The precursor's carbon has no sink in the model's main runs, so any that stays shuts the face, and limits the growth by assumption. A lack of deposition by the precursor alone, or a window's upper end, is therefore no sign that it's stable. In the other limit, if its carbon can also become graphite with no barrier, which may be too easy, the precursor alone first goes on depositing at 475 °C in rev-vdW-DF2. Only bare C atoms and chains become graphite, so any other fragments can jam the face, and delay that by over 100 K."}, {"member": "Co(CO)3(NO)", "note": "None up to 923 K in rev-vdW-DF2, r²SCAN+rVV10, optB88-vdW and RPBE. The precursor's carbon has no sink in the model's main runs, so any that stays shuts the face, and limits the growth by assumption. A lack of deposition by the precursor alone, or a window's upper end, is therefore no sign that it's stable. In the other limit, if its carbon can also become graphite with no barrier, which may be too easy, the precursor alone still stops up to 650 °C in rev-vdW-DF2. Other residues, or fragments that don't reach bare C, can still shut the face, so that is no sign of stability either. Near or below the simulated amounts of N* and O*, DFT's layers rebuild the face or react, so their saturation is unsure, and a real face may go on reacting."}, {"member": "Co(EtCp)2", "note": "None up to 923 K in rev-vdW-DF2, r²SCAN+rVV10, optB88-vdW and RPBE. Any metal from the precursor by itself grows at this compound face's rates, though it would soon cover the face, so such growth may be false. The precursor's carbon has no sink in the model's main runs, so any that stays shuts the face, and limits the growth by assumption. A lack of deposition by the precursor alone, or a window's upper end, is therefore no sign that it's stable. In the other limit, if its carbon can also become graphite with no barrier, which may be too easy, the precursor alone first goes on depositing at 400 °C in rev-vdW-DF2. Only bare C atoms and chains become graphite, so any other fragments can jam the face, and delay that by over 100 K."}, {"member": "Co(Me-amd)2", "note": "None up to 923 K in rev-vdW-DF2, r²SCAN+rVV10, optB88-vdW and RPBE. The precursor's carbon has no sink in the model's main runs, so any that stays shuts the face, and limits the growth by assumption. A lack of deposition by the precursor alone, or a window's upper end, is therefore no sign that it's stable. In the other limit, if its carbon can also become graphite with no barrier, which may be too easy, the precursor alone first goes on depositing at 350 °C in rev-vdW-DF2. Only bare C atoms and chains become graphite, so any other fragments can jam the face, and delay that by over 100 K. Each functional takes free Co(Me-amd)2 at its own lowest spin, with 1 unpaired electron in rev-vdW-DF2, but 3 in r²SCAN+rVV10. On the face they all began from rev-vdW-DF2's spin, so one that favours another may bind it too weakly, by up to several tenths of an eV."}, {"member": "Co(acac)2", "note": "None up to 923 K in rev-vdW-DF2, r²SCAN+rVV10, optB88-vdW and RPBE. The cycles already deposit from 898 K in optB88-vdW (solid C), and only the favouring of that solid keeps this from counting. How much of it would form wasn't calculated. The precursor's carbon has no sink in the model's main runs, so any that stays shuts the face, and limits the growth by assumption. A lack of deposition by the precursor alone, or a window's upper end, is therefore no sign that it's stable. In the other limit, if its carbon can also become graphite with no barrier, which may be too easy, the precursor alone still stops up to 650 °C in rev-vdW-DF2. Other residues, or fragments that don't reach bare C, can still shut the face, so that is no sign of stability either. Each functional takes free Co(acac)2 at its own lowest spin, with 1 unpaired electron in rev-vdW-DF2, but 3 in r²SCAN+rVV10. On the face they all began from rev-vdW-DF2's spin, so one that favours another may bind it too weakly, by up to several tenths of an eV."}, {"member": "Co(acac)3", "note": "None up to 923 K in rev-vdW-DF2, r²SCAN+rVV10, optB88-vdW and RPBE. The precursor's carbon has no sink in the model's main runs, so any that stays shuts the face, and limits the growth by assumption. A lack of deposition by the precursor alone, or a window's upper end, is therefore no sign that it's stable. In the other limit, if its carbon can also become graphite with no barrier, which may be too easy, the precursor alone still stops up to 650 °C in rev-vdW-DF2. Other residues, or fragments that don't reach bare C, can still shut the face, so that is no sign of stability either."}, {"member": "Co(iPr-amd)2", "note": "None up to 923 K in rev-vdW-DF2, r²SCAN+rVV10, optB88-vdW and RPBE. As the precursor lands, a ligand already lets go of much of its hold on the metal, so its binding includes that, and its first barriers aren't those of the whole molecule. Whether a search finds such a form is partly chance, and can make similar precursors' binding differ by over 2 eV. The precursor's carbon has no sink in the model's main runs, so any that stays shuts the face, and limits the growth by assumption. A lack of deposition by the precursor alone, or a window's upper end, is therefore no sign that it's stable. In the other limit, if its carbon can also become graphite with no barrier, which may be too easy, the precursor alone first goes on depositing at 375 °C in rev-vdW-DF2. Only bare C atoms and chains become graphite, so any other fragments can jam the face, and delay that by over 100 K. Each functional takes free Co(iPr-amd)2 at its own lowest spin, with 1 unpaired electron in rev-vdW-DF2, but 3 in r²SCAN+rVV10 and 3 in RPBE. On the face they all began from rev-vdW-DF2's spin, so one that favours another may bind it too weakly, by up to several tenths of an eV."}, {"member": "Co(iPr-dad)2", "note": "None up to 923 K in rev-vdW-DF2, r²SCAN+rVV10, optB88-vdW and RPBE. The precursor's carbon has no sink in the model's main runs, so any that stays shuts the face, and limits the growth by assumption. A lack of deposition by the precursor alone, or a window's upper end, is therefore no sign that it's stable. In the other limit, if its carbon can also become graphite with no barrier, which may be too easy, the precursor alone first goes on depositing at 500 °C in rev-vdW-DF2. Only bare C atoms and chains become graphite, so any other fragments can jam the face, and delay that by over 100 K."}, {"member": "Co(tmeda)Cl2", "note": "None up to 923 K in r²SCAN+rVV10 and RPBE. With shared crowding, none. How much of it would form wasn't calculated. Any metal from the precursor by itself grows at this compound face's rates, though it would soon cover the face, so such growth may be false. The precursor's carbon has no sink in the model's main runs, so any that stays shuts the face, and limits the growth by assumption. A lack of deposition by the precursor alone, or a window's upper end, is therefore no sign that it's stable. In the other limit, if its carbon can also become graphite with no barrier, which may be too easy, the precursor alone first goes on depositing at 400 °C in rev-vdW-DF2. Only bare C atoms and chains become graphite, so any other fragments can jam the face, and delay that by over 100 K. In rev-vdW-DF2 at 225 to 400 °C a dose converts or removes nearly all of the main solid in the one layer within reach, so with a deeper reach it might go on. Near or below the simulated amounts of SiCl*, DFT's layers rebuild the face or react, so their saturation is unsure, and a real face may go on reacting."}, {"member": "Co2(CO)8", "note": "None up to 923 K in rev-vdW-DF2, r²SCAN+rVV10 and optB88-vdW. With shared crowding, 398 K. How much of it would form wasn't calculated. Any metal from the precursor by itself grows at this compound face's rates, though it would soon cover the face, so such growth may be false. The precursor's carbon has no sink in the model's main runs, so any that stays shuts the face, and limits the growth by assumption. A lack of deposition by the precursor alone, or a window's upper end, is therefore no sign that it's stable. In the other limit, if its carbon can also become graphite with no barrier, which may be too easy, the precursor alone first goes on depositing at 225 °C in rev-vdW-DF2. Only bare C atoms and chains become graphite, so any other fragments can jam the face, and delay that by over 100 K. In rev-vdW-DF2 at 100 to 400 °C a dose converts or removes nearly all of the main solid in the one layer within reach, so with a deeper reach it might go on."}, {"member": "CoCl2", "note": "Perhaps lower in rev-vdW-DF2, r²SCAN+rVV10, optB88-vdW and RPBE. With shared crowding, 448 K. At 125 °C rev-vdW-DF2 favours solid CoCl2 after CoCl2, by 0.15 eV an atom. The model keeps such atoms on top, for another dose to remove, so a real film may be less pure, or that solid. For this halide the functionals may err downhill. rev-vdW-DF2's enthalpy of 1/2 [CoCl2]2(g) → Co(s) + Cl2(g) at 25 °C is 0.99 eV, 40% under ωB97M-V's 1.66 (which uses the metal's measured sublimation), and optB88-vdW's is near it. So their growth, above all by the precursor alone, may be false or begin too cold. Any metal from the precursor by itself grows at this compound face's rates, though it would soon cover the face, so such growth may be false. In rev-vdW-DF2 CoCl2's dose is over 10,000 times its vapour pressure at 50 to 225 °C, so it would probably just condense there. The model doesn't let it, so any growth there may be false. In rev-vdW-DF2 at 50 to 400 °C a dose converts or removes nearly all of the main solid in the one layer within reach, so with a deeper reach it might go on."}, {"member": "CoCp(CO)2", "note": "None up to 923 K in rev-vdW-DF2, r²SCAN+rVV10, optB88-vdW and RPBE. As the precursor lands, a ligand already lets go of much of its hold on the metal, so its binding includes that, and its first barriers aren't those of the whole molecule. Whether a search finds such a form is partly chance, and can make similar precursors' binding differ by over 2 eV. The precursor's carbon has no sink in the model's main runs, so any that stays shuts the face, and limits the growth by assumption. A lack of deposition by the precursor alone, or a window's upper end, is therefore no sign that it's stable. In the other limit, if its carbon can also become graphite with no barrier, which may be too easy, the precursor alone first goes on depositing at 450 °C in rev-vdW-DF2. Only bare C atoms and chains become graphite, so any other fragments can jam the face, and delay that by over 100 K."}, {"member": "CoH(PF3)4", "note": "None up to 923 K in rev-vdW-DF2, r²SCAN+rVV10 and RPBE. Any metal from the precursor by itself grows at this compound face's rates, though it would soon cover the face, so such growth may be false. ", "optB88-vdW": 823.0}]}, {"quantity": "the lowest temperature at which the precursor by itself goes on depositing its metal, or a carbide, nitride, oxide or phosphide of it, in K", "methods_and_checks": ["Our own mean-field simulations of thermal ALD on one face of the film, every 25 °C from 50 to 650 °C, with rate constants from plane-wave DFT: rev-vdW-DF2's structures and vibrations, and each functional's single points. Doses are 10 Pa of the precursor for 2 s and 100 Pa of each co-reactant for 10 s. optB88-vdW is close kin to rev-vdW-DF2, and RPBE has no dispersion, which can give a molecule a false barrier to landing. The model has only the film's own surface and buries free carbon only where a quantity says so, so it can miss the decomposition that ends a real window. It assumes that by-products never return, so that an uphill cycle can run, that a dose of Si or B limits itself, and that just one layer of a compound film can react in a cycle, and mixes freely. It also assumes that H and a co-reactant's own species don't crowd the precursor's, though in DFT's layers they do. Many windows rest on that, so a note gives rev-vdW-DF2's value with shared crowding where it differs. Each cycle has its own list of steps, whose choice can change a carbon-bearing precursor's growth hundreds of times, and decide whether there is any. A full layer can jam, since a step's products need their whole size in it, which can give a false lack of growth. Growth can be very sensitive to those sizes: making one residue 7% smaller cut one cycle's a hundredfold, and giving fragments that differ only in H their own sizes, in place of one, moved some onsets by over 200 K, in several functionals alike. Growth counts as the film's where it's near its composition, the precursor doesn't go on depositing with its residues, and no one foreign solid stays favoured, with over one atom a nm² of its foreign elements on the face, through all the doses (in unlimited growth, the precursor's) of the last cycle, or of most of the last ones where they swing. One usually is after some dose, so a real film may be impure. Growth doesn't count as self-limited where a longer dose of the precursor, or of a co-reactant with Al or Zn, was found to raise the deposit steeply, to several layers. All four functionals put every checked deposition from a halide, a carbonyl or RuO4 too far uphill, by about half of its enthalpy's mean size, so a lack of growth, or etching, may be false even where they agree. This model missed our pass mark against published processes (70% of each outcome right, and temperatures within 50 K, better than guessing their median and 75% in order). So did an earlier version, whose cases guided its changes. It ran at its own doses, on flat faces, and is fitted to no case, but wasn't built blind to any. Growth counted, self-limited or not, at any temperature that the paper tried, unless one foreign solid stayed favoured. The figures are rev-vdW-DF2's. Its new cases are too few for a pass. Of 6 processes that grew the metal, it grew it in 3, but all of those are just old cases with one more dose. In 6 that grew an oxide or a nitride, it grew no metal, but nothing else either. For 7 precursors, its temperatures of decomposition were a mean 219 K from the published ones (42% of the absolute temperature; +162 K with its sign), or 120 K (23%; +40 K) if their carbon can become graphite, against 85 K for guessing their median. Many of the published ones are only upper bounds, and one is disputed. On the old cases, which are no test of the changes, it grew the metal in 19 of the 24 that did (RPBE in 4, and rev-vdW-DF2 in 2 if every adsorbate crowds every other), and wrongly in 3 of the 11 that didn't. It was off by 78 K (16%; +58 K) in 18 lowest reported temperatures of growth, against 47 K for guessing, and by 267 K (50%; +255 K) in 8 of decomposition, or 126 K (24%; +37 K) with graphite, against 86 K. Temperatures outside 50 to 650 °C count as those ends, and without graphite 9 of the 15 precursors didn't decompose below 650 °C. Most of the processes that grew the metal burn the ligands of Ru, Rh or Ir, and none confirms the model's growth from a chloride, or of a silicide or an aluminide. The model also missed our pass mark on published processes for Co, Cu, Ni, Pt, W and four nitrides, with no silicide or aluminide among them. They were listed beforehand, but the model was then changed after runs on closely related cycles, and a few weren't calculated. In rev-vdW-DF2 it grew the metal in 13 of 15 that did (7 if every adsorbate crowds every other, and 4 in RPBE), though two of those were only a Cu precursor's own decomposition. The count stayed at 13 until more of nitrogen's steps were added, which made it 14, but that came after these results had been seen, so the gain is no test. It grew the metal in just 2 of 12 more that had been set aside as poorer tests. It grew a conducting nitride in 2 of 10 that did, and only from 450 °C. Of 28 that gave an oxide, another nitride or nothing, it wrongly grew the conductor in 11 (4 with that crowding), and nothing in 14. With O₂ or O₃ as the only co-reactant, all 12 processes of Co, Cu, Ni and W really gave oxides, but it gave the metal in 7. It was off by a mean 122 K (23% of the absolute temperature; +89 K with its sign) in 11 lowest reported temperatures of growth, most of all on the nitrides, against 79 K for guessing their median. In 11 temperatures of decomposition, many only bounds and none on Cu or Ni, it was off by 264 K (51%; +264 K), or 135 K (26%; +84 K) with graphite, against 66 K. Those figures count as 650 °C the 2 that didn't grow below that, and the 7 that didn't decompose (1 with graphite)."], "members": [{"member": "Co(CH2CHCH2)(CO)3", "note": "No temperature can be given in rev-vdW-DF2, r²SCAN+rVV10, optB88-vdW and RPBE. With shared crowding, 773 K. The precursor's carbon has no sink in the model's main runs, so any that stays shuts the face, and limits the growth by assumption. A lack of deposition by the precursor alone, or a window's upper end, is therefore no sign that it's stable. In the other limit, if its carbon can also become graphite with no barrier, which may be too easy, the precursor alone first goes on depositing at 475 °C in rev-vdW-DF2. Only bare C atoms and chains become graphite, so any other fragments can jam the face, and delay that by over 100 K."}, {"member": "Co(CO)3(NO)", "note": "No temperature can be given in rev-vdW-DF2, r²SCAN+rVV10, optB88-vdW and RPBE. The precursor's carbon has no sink in the model's main runs, so any that stays shuts the face, and limits the growth by assumption. A lack of deposition by the precursor alone, or a window's upper end, is therefore no sign that it's stable. In the other limit, if its carbon can also become graphite with no barrier, which may be too easy, the precursor alone still stops up to 650 °C in rev-vdW-DF2. Other residues, or fragments that don't reach bare C, can still shut the face, so that is no sign of stability either. Near or below the simulated amounts of N* and O*, DFT's layers rebuild the face or react, so their saturation is unsure, and a real face may go on reacting."}, {"member": "Co(EtCp)2", "note": "No temperature can be given in rev-vdW-DF2, r²SCAN+rVV10 and RPBE. Any metal from the precursor by itself grows at this compound face's rates, though it would soon cover the face, so such growth may be false. The precursor's carbon has no sink in the model's main runs, so any that stays shuts the face, and limits the growth by assumption. A lack of deposition by the precursor alone, or a window's upper end, is therefore no sign that it's stable. In the other limit, if its carbon can also become graphite with no barrier, which may be too easy, the precursor alone first goes on depositing at 400 °C in rev-vdW-DF2. Only bare C atoms and chains become graphite, so any other fragments can jam the face, and delay that by over 100 K."}, {"member": "Co(Me-amd)2", "note": "No temperature can be given in rev-vdW-DF2, r²SCAN+rVV10, optB88-vdW and RPBE. The precursor's carbon has no sink in the model's main runs, so any that stays shuts the face, and limits the growth by assumption. A lack of deposition by the precursor alone, or a window's upper end, is therefore no sign that it's stable. In the other limit, if its carbon can also become graphite with no barrier, which may be too easy, the precursor alone first goes on depositing at 350 °C in rev-vdW-DF2. Only bare C atoms and chains become graphite, so any other fragments can jam the face, and delay that by over 100 K. Each functional takes free Co(Me-amd)2 at its own lowest spin, with 1 unpaired electron in rev-vdW-DF2, but 3 in r²SCAN+rVV10. On the face they all began from rev-vdW-DF2's spin, so one that favours another may bind it too weakly, by up to several tenths of an eV."}, {"member": "Co(acac)2", "note": "No temperature can be given in rev-vdW-DF2, r²SCAN+rVV10, optB88-vdW and RPBE. The precursor's carbon has no sink in the model's main runs, so any that stays shuts the face, and limits the growth by assumption. A lack of deposition by the precursor alone, or a window's upper end, is therefore no sign that it's stable. In the other limit, if its carbon can also become graphite with no barrier, which may be too easy, the precursor alone still stops up to 650 °C in rev-vdW-DF2. Other residues, or fragments that don't reach bare C, can still shut the face, so that is no sign of stability either. Each functional takes free Co(acac)2 at its own lowest spin, with 1 unpaired electron in rev-vdW-DF2, but 3 in r²SCAN+rVV10. On the face they all began from rev-vdW-DF2's spin, so one that favours another may bind it too weakly, by up to several tenths of an eV."}, {"member": "Co(acac)3", "note": "No temperature can be given in rev-vdW-DF2, r²SCAN+rVV10, optB88-vdW and RPBE. The precursor's carbon has no sink in the model's main runs, so any that stays shuts the face, and limits the growth by assumption. A lack of deposition by the precursor alone, or a window's upper end, is therefore no sign that it's stable. In the other limit, if its carbon can also become graphite with no barrier, which may be too easy, the precursor alone still stops up to 650 °C in rev-vdW-DF2. Other residues, or fragments that don't reach bare C, can still shut the face, so that is no sign of stability either."}, {"member": "Co(iPr-amd)2", "note": "No temperature can be given in rev-vdW-DF2, r²SCAN+rVV10, optB88-vdW and RPBE. As the precursor lands, a ligand already lets go of much of its hold on the metal, so its binding includes that, and its first barriers aren't those of the whole molecule. Whether a search finds such a form is partly chance, and can make similar precursors' binding differ by over 2 eV. The precursor's carbon has no sink in the model's main runs, so any that stays shuts the face, and limits the growth by assumption. A lack of deposition by the precursor alone, or a window's upper end, is therefore no sign that it's stable. In the other limit, if its carbon can also become graphite with no barrier, which may be too easy, the precursor alone first goes on depositing at 375 °C in rev-vdW-DF2. Only bare C atoms and chains become graphite, so any other fragments can jam the face, and delay that by over 100 K. Each functional takes free Co(iPr-amd)2 at its own lowest spin, with 1 unpaired electron in rev-vdW-DF2, but 3 in r²SCAN+rVV10 and 3 in RPBE. On the face they all began from rev-vdW-DF2's spin, so one that favours another may bind it too weakly, by up to several tenths of an eV."}, {"member": "Co(iPr-dad)2", "note": "No temperature can be given in rev-vdW-DF2, r²SCAN+rVV10, optB88-vdW and RPBE. The precursor's carbon has no sink in the model's main runs, so any that stays shuts the face, and limits the growth by assumption. A lack of deposition by the precursor alone, or a window's upper end, is therefore no sign that it's stable. In the other limit, if its carbon can also become graphite with no barrier, which may be too easy, the precursor alone first goes on depositing at 500 °C in rev-vdW-DF2. Only bare C atoms and chains become graphite, so any other fragments can jam the face, and delay that by over 100 K."}, {"member": "Co(tmeda)Cl2", "note": "No temperature can be given in r²SCAN+rVV10 and RPBE. Any metal from the precursor by itself grows at this compound face's rates, though it would soon cover the face, so such growth may be false. The precursor's carbon has no sink in the model's main runs, so any that stays shuts the face, and limits the growth by assumption. A lack of deposition by the precursor alone, or a window's upper end, is therefore no sign that it's stable. In the other limit, if its carbon can also become graphite with no barrier, which may be too easy, the precursor alone first goes on depositing at 400 °C in rev-vdW-DF2. Only bare C atoms and chains become graphite, so any other fragments can jam the face, and delay that by over 100 K.", "rev-vdW-DF2": 673.0}, {"member": "Co2(CO)8", "note": "With shared crowding, 473 K. Any metal from the precursor by itself grows at this compound face's rates, though it would soon cover the face, so such growth may be false. The precursor's carbon has no sink in the model's main runs, so any that stays shuts the face, and limits the growth by assumption. A lack of deposition by the precursor alone, or a window's upper end, is therefore no sign that it's stable. In the other limit, if its carbon can also become graphite with no barrier, which may be too easy, the precursor alone first goes on depositing at 225 °C in rev-vdW-DF2. Only bare C atoms and chains become graphite, so any other fragments can jam the face, and delay that by over 100 K.", "rev-vdW-DF2": 498.0, "r²SCAN+rVV10": 448.0, "optB88-vdW": 448.0}, {"member": "CoCl2", "note": "None up to 923 K in r²SCAN+rVV10 and RPBE. For this halide the functionals may err downhill. rev-vdW-DF2's enthalpy of 1/2 [CoCl2]2(g) → Co(s) + Cl2(g) at 25 °C is 0.99 eV, 40% under ωB97M-V's 1.66 (which uses the metal's measured sublimation), and optB88-vdW's is near it. So their growth, above all by the precursor alone, may be false or begin too cold. Any metal from the precursor by itself grows at this compound face's rates, though it would soon cover the face, so such growth may be false. In rev-vdW-DF2 CoCl2's dose is over 10,000 times its vapour pressure at 50 to 225 °C, so it would probably just condense there. The model doesn't let it, so any growth there may be false."}, {"member": "CoCp(CO)2", "note": "No temperature can be given in rev-vdW-DF2, r²SCAN+rVV10, optB88-vdW and RPBE. As the precursor lands, a ligand already lets go of much of its hold on the metal, so its binding includes that, and its first barriers aren't those of the whole molecule. Whether a search finds such a form is partly chance, and can make similar precursors' binding differ by over 2 eV. The precursor's carbon has no sink in the model's main runs, so any that stays shuts the face, and limits the growth by assumption. A lack of deposition by the precursor alone, or a window's upper end, is therefore no sign that it's stable. In the other limit, if its carbon can also become graphite with no barrier, which may be too easy, the precursor alone first goes on depositing at 450 °C in rev-vdW-DF2. Only bare C atoms and chains become graphite, so any other fragments can jam the face, and delay that by over 100 K."}, {"member": "CoH(PF3)4", "note": "None up to 923 K in rev-vdW-DF2, r²SCAN+rVV10 and RPBE. Any metal from the precursor by itself grows at this compound face's rates, though it would soon cover the face, so such growth may be false. ", "optB88-vdW": 923.0}]}, {"quantity": "the lowest temperature at which one dose of the precursor by itself leaves a C atom a nm² in broken ligands, in K", "methods_and_checks": ["Our own mean-field simulations of thermal ALD on one face of the film, every 25 °C from 50 to 650 °C, with rate constants from plane-wave DFT: rev-vdW-DF2's structures and vibrations, and each functional's single points. Doses are 10 Pa of the precursor for 2 s and 100 Pa of each co-reactant for 10 s. optB88-vdW is close kin to rev-vdW-DF2, and RPBE has no dispersion, which can give a molecule a false barrier to landing. The model has only the film's own surface and buries free carbon only where a quantity says so, so it can miss the decomposition that ends a real window. It assumes that by-products never return, so that an uphill cycle can run, that a dose of Si or B limits itself, and that just one layer of a compound film can react in a cycle, and mixes freely. It also assumes that H and a co-reactant's own species don't crowd the precursor's, though in DFT's layers they do. Many windows rest on that, so a note gives rev-vdW-DF2's value with shared crowding where it differs. Each cycle has its own list of steps, whose choice can change a carbon-bearing precursor's growth hundreds of times, and decide whether there is any. A full layer can jam, since a step's products need their whole size in it, which can give a false lack of growth. Growth can be very sensitive to those sizes: making one residue 7% smaller cut one cycle's a hundredfold, and giving fragments that differ only in H their own sizes, in place of one, moved some onsets by over 200 K, in several functionals alike. Growth counts as the film's where it's near its composition, the precursor doesn't go on depositing with its residues, and no one foreign solid stays favoured, with over one atom a nm² of its foreign elements on the face, through all the doses (in unlimited growth, the precursor's) of the last cycle, or of most of the last ones where they swing. One usually is after some dose, so a real film may be impure. Growth doesn't count as self-limited where a longer dose of the precursor, or of a co-reactant with Al or Zn, was found to raise the deposit steeply, to several layers. All four functionals put every checked deposition from a halide, a carbonyl or RuO4 too far uphill, by about half of its enthalpy's mean size, so a lack of growth, or etching, may be false even where they agree. This model missed our pass mark against published processes (70% of each outcome right, and temperatures within 50 K, better than guessing their median and 75% in order). So did an earlier version, whose cases guided its changes. It ran at its own doses, on flat faces, and is fitted to no case, but wasn't built blind to any. Growth counted, self-limited or not, at any temperature that the paper tried, unless one foreign solid stayed favoured. The figures are rev-vdW-DF2's. Its new cases are too few for a pass. Of 6 processes that grew the metal, it grew it in 3, but all of those are just old cases with one more dose. In 6 that grew an oxide or a nitride, it grew no metal, but nothing else either. For 7 precursors, its temperatures of decomposition were a mean 219 K from the published ones (42% of the absolute temperature; +162 K with its sign), or 120 K (23%; +40 K) if their carbon can become graphite, against 85 K for guessing their median. Many of the published ones are only upper bounds, and one is disputed. On the old cases, which are no test of the changes, it grew the metal in 19 of the 24 that did (RPBE in 4, and rev-vdW-DF2 in 2 if every adsorbate crowds every other), and wrongly in 3 of the 11 that didn't. It was off by 78 K (16%; +58 K) in 18 lowest reported temperatures of growth, against 47 K for guessing, and by 267 K (50%; +255 K) in 8 of decomposition, or 126 K (24%; +37 K) with graphite, against 86 K. Temperatures outside 50 to 650 °C count as those ends, and without graphite 9 of the 15 precursors didn't decompose below 650 °C. Most of the processes that grew the metal burn the ligands of Ru, Rh or Ir, and none confirms the model's growth from a chloride, or of a silicide or an aluminide. The model also missed our pass mark on published processes for Co, Cu, Ni, Pt, W and four nitrides, with no silicide or aluminide among them. They were listed beforehand, but the model was then changed after runs on closely related cycles, and a few weren't calculated. In rev-vdW-DF2 it grew the metal in 13 of 15 that did (7 if every adsorbate crowds every other, and 4 in RPBE), though two of those were only a Cu precursor's own decomposition. The count stayed at 13 until more of nitrogen's steps were added, which made it 14, but that came after these results had been seen, so the gain is no test. It grew the metal in just 2 of 12 more that had been set aside as poorer tests. It grew a conducting nitride in 2 of 10 that did, and only from 450 °C. Of 28 that gave an oxide, another nitride or nothing, it wrongly grew the conductor in 11 (4 with that crowding), and nothing in 14. With O₂ or O₃ as the only co-reactant, all 12 processes of Co, Cu, Ni and W really gave oxides, but it gave the metal in 7. It was off by a mean 122 K (23% of the absolute temperature; +89 K with its sign) in 11 lowest reported temperatures of growth, most of all on the nitrides, against 79 K for guessing their median. In 11 temperatures of decomposition, many only bounds and none on Cu or Ni, it was off by 264 K (51%; +264 K), or 135 K (26%; +84 K) with graphite, against 66 K. Those figures count as 650 °C the 2 that didn't grow below that, and the 7 that didn't decompose (1 with graphite)."], "members": [{"member": "Co(CH2CHCH2)(CO)3", "note": "None up to 923 K in RPBE. Perhaps lower in rev-vdW-DF2, r²SCAN+rVV10 and optB88-vdW. The precursor's carbon has no sink in the model's main runs, so any that stays shuts the face, and limits the growth by assumption. A lack of deposition by the precursor alone, or a window's upper end, is therefore no sign that it's stable. In the other limit, if its carbon can also become graphite with no barrier, which may be too easy, the precursor alone first goes on depositing at 475 °C in rev-vdW-DF2. Only bare C atoms and chains become graphite, so any other fragments can jam the face, and delay that by over 100 K."}, {"member": "Co(CO)3(NO)", "note": "None up to 923 K in rev-vdW-DF2, r²SCAN+rVV10, optB88-vdW and RPBE. The precursor's carbon has no sink in the model's main runs, so any that stays shuts the face, and limits the growth by assumption. A lack of deposition by the precursor alone, or a window's upper end, is therefore no sign that it's stable. In the other limit, if its carbon can also become graphite with no barrier, which may be too easy, the precursor alone still stops up to 650 °C in rev-vdW-DF2. Other residues, or fragments that don't reach bare C, can still shut the face, so that is no sign of stability either. Near or below the simulated amounts of N* and O*, DFT's layers rebuild the face or react, so their saturation is unsure, and a real face may go on reacting."}, {"member": "Co(EtCp)2", "note": "None up to 923 K in RPBE. Perhaps lower in rev-vdW-DF2, r²SCAN+rVV10 and optB88-vdW. Any metal from the precursor by itself grows at this compound face's rates, though it would soon cover the face, so such growth may be false. The precursor's carbon has no sink in the model's main runs, so any that stays shuts the face, and limits the growth by assumption. A lack of deposition by the precursor alone, or a window's upper end, is therefore no sign that it's stable. In the other limit, if its carbon can also become graphite with no barrier, which may be too easy, the precursor alone first goes on depositing at 400 °C in rev-vdW-DF2. Only bare C atoms and chains become graphite, so any other fragments can jam the face, and delay that by over 100 K."}, {"member": "Co(Me-amd)2", "note": "None up to 923 K in RPBE. Perhaps lower in rev-vdW-DF2, r²SCAN+rVV10 and optB88-vdW. The precursor's carbon has no sink in the model's main runs, so any that stays shuts the face, and limits the growth by assumption. A lack of deposition by the precursor alone, or a window's upper end, is therefore no sign that it's stable. In the other limit, if its carbon can also become graphite with no barrier, which may be too easy, the precursor alone first goes on depositing at 350 °C in rev-vdW-DF2. Only bare C atoms and chains become graphite, so any other fragments can jam the face, and delay that by over 100 K. Each functional takes free Co(Me-amd)2 at its own lowest spin, with 1 unpaired electron in rev-vdW-DF2, but 3 in r²SCAN+rVV10. On the face they all began from rev-vdW-DF2's spin, so one that favours another may bind it too weakly, by up to several tenths of an eV."}, {"member": "Co(acac)2", "note": "None up to 923 K in RPBE. Perhaps lower in rev-vdW-DF2, r²SCAN+rVV10 and optB88-vdW. The precursor's carbon has no sink in the model's main runs, so any that stays shuts the face, and limits the growth by assumption. A lack of deposition by the precursor alone, or a window's upper end, is therefore no sign that it's stable. In the other limit, if its carbon can also become graphite with no barrier, which may be too easy, the precursor alone still stops up to 650 °C in rev-vdW-DF2. Other residues, or fragments that don't reach bare C, can still shut the face, so that is no sign of stability either. Each functional takes free Co(acac)2 at its own lowest spin, with 1 unpaired electron in rev-vdW-DF2, but 3 in r²SCAN+rVV10. On the face they all began from rev-vdW-DF2's spin, so one that favours another may bind it too weakly, by up to several tenths of an eV."}, {"member": "Co(acac)3", "note": "None up to 923 K in RPBE. Perhaps lower in rev-vdW-DF2, r²SCAN+rVV10 and optB88-vdW. The precursor's carbon has no sink in the model's main runs, so any that stays shuts the face, and limits the growth by assumption. A lack of deposition by the precursor alone, or a window's upper end, is therefore no sign that it's stable. In the other limit, if its carbon can also become graphite with no barrier, which may be too easy, the precursor alone still stops up to 650 °C in rev-vdW-DF2. Other residues, or fragments that don't reach bare C, can still shut the face, so that is no sign of stability either."}, {"member": "Co(iPr-amd)2", "note": "None up to 923 K in RPBE. Perhaps lower in rev-vdW-DF2, r²SCAN+rVV10 and optB88-vdW. As the precursor lands, a ligand already lets go of much of its hold on the metal, so its binding includes that, and its first barriers aren't those of the whole molecule. Whether a search finds such a form is partly chance, and can make similar precursors' binding differ by over 2 eV. The precursor's carbon has no sink in the model's main runs, so any that stays shuts the face, and limits the growth by assumption. A lack of deposition by the precursor alone, or a window's upper end, is therefore no sign that it's stable. In the other limit, if its carbon can also become graphite with no barrier, which may be too easy, the precursor alone first goes on depositing at 375 °C in rev-vdW-DF2. Only bare C atoms and chains become graphite, so any other fragments can jam the face, and delay that by over 100 K. Each functional takes free Co(iPr-amd)2 at its own lowest spin, with 1 unpaired electron in rev-vdW-DF2, but 3 in r²SCAN+rVV10 and 3 in RPBE. On the face they all began from rev-vdW-DF2's spin, so one that favours another may bind it too weakly, by up to several tenths of an eV."}, {"member": "Co(iPr-dad)2", "note": "None up to 923 K in RPBE. Perhaps lower in rev-vdW-DF2, r²SCAN+rVV10 and optB88-vdW. The precursor's carbon has no sink in the model's main runs, so any that stays shuts the face, and limits the growth by assumption. A lack of deposition by the precursor alone, or a window's upper end, is therefore no sign that it's stable. In the other limit, if its carbon can also become graphite with no barrier, which may be too easy, the precursor alone first goes on depositing at 500 °C in rev-vdW-DF2. Only bare C atoms and chains become graphite, so any other fragments can jam the face, and delay that by over 100 K."}, {"member": "Co(tmeda)Cl2", "note": "None up to 923 K in RPBE. Perhaps lower in rev-vdW-DF2 and r²SCAN+rVV10. Any metal from the precursor by itself grows at this compound face's rates, though it would soon cover the face, so such growth may be false. The precursor's carbon has no sink in the model's main runs, so any that stays shuts the face, and limits the growth by assumption. A lack of deposition by the precursor alone, or a window's upper end, is therefore no sign that it's stable. In the other limit, if its carbon can also become graphite with no barrier, which may be too easy, the precursor alone first goes on depositing at 400 °C in rev-vdW-DF2. Only bare C atoms and chains become graphite, so any other fragments can jam the face, and delay that by over 100 K."}, {"member": "Co2(CO)8", "note": "None up to 923 K in rev-vdW-DF2, r²SCAN+rVV10, optB88-vdW and RPBE. Any metal from the precursor by itself grows at this compound face's rates, though it would soon cover the face, so such growth may be false. The precursor's carbon has no sink in the model's main runs, so any that stays shuts the face, and limits the growth by assumption. A lack of deposition by the precursor alone, or a window's upper end, is therefore no sign that it's stable. In the other limit, if its carbon can also become graphite with no barrier, which may be too easy, the precursor alone first goes on depositing at 225 °C in rev-vdW-DF2. Only bare C atoms and chains become graphite, so any other fragments can jam the face, and delay that by over 100 K."}, {"member": "CoCp(CO)2", "note": "Perhaps lower in rev-vdW-DF2, r²SCAN+rVV10, optB88-vdW and RPBE. As the precursor lands, a ligand already lets go of much of its hold on the metal, so its binding includes that, and its first barriers aren't those of the whole molecule. Whether a search finds such a form is partly chance, and can make similar precursors' binding differ by over 2 eV. The precursor's carbon has no sink in the model's main runs, so any that stays shuts the face, and limits the growth by assumption. A lack of deposition by the precursor alone, or a window's upper end, is therefore no sign that it's stable. In the other limit, if its carbon can also become graphite with no barrier, which may be too easy, the precursor alone first goes on depositing at 450 °C in rev-vdW-DF2. Only bare C atoms and chains become graphite, so any other fragments can jam the face, and delay that by over 100 K."}]}, {"quantity": "the lowest temperature at which the precursor by itself goes on depositing if its carbon can also become graphite with no barrier, in K", "methods_and_checks": ["Our own mean-field simulations of thermal ALD on one face of the film, every 25 °C from 50 to 650 °C, with rate constants from plane-wave DFT: rev-vdW-DF2's structures and vibrations, and each functional's single points. Doses are 10 Pa of the precursor for 2 s and 100 Pa of each co-reactant for 10 s. optB88-vdW is close kin to rev-vdW-DF2, and RPBE has no dispersion, which can give a molecule a false barrier to landing. The model has only the film's own surface and buries free carbon only where a quantity says so, so it can miss the decomposition that ends a real window. It assumes that by-products never return, so that an uphill cycle can run, that a dose of Si or B limits itself, and that just one layer of a compound film can react in a cycle, and mixes freely. It also assumes that H and a co-reactant's own species don't crowd the precursor's, though in DFT's layers they do. Many windows rest on that, so a note gives rev-vdW-DF2's value with shared crowding where it differs. Each cycle has its own list of steps, whose choice can change a carbon-bearing precursor's growth hundreds of times, and decide whether there is any. A full layer can jam, since a step's products need their whole size in it, which can give a false lack of growth. Growth can be very sensitive to those sizes: making one residue 7% smaller cut one cycle's a hundredfold, and giving fragments that differ only in H their own sizes, in place of one, moved some onsets by over 200 K, in several functionals alike. Growth counts as the film's where it's near its composition, the precursor doesn't go on depositing with its residues, and no one foreign solid stays favoured, with over one atom a nm² of its foreign elements on the face, through all the doses (in unlimited growth, the precursor's) of the last cycle, or of most of the last ones where they swing. One usually is after some dose, so a real film may be impure. Growth doesn't count as self-limited where a longer dose of the precursor, or of a co-reactant with Al or Zn, was found to raise the deposit steeply, to several layers. All four functionals put every checked deposition from a halide, a carbonyl or RuO4 too far uphill, by about half of its enthalpy's mean size, so a lack of growth, or etching, may be false even where they agree. This model missed our pass mark against published processes (70% of each outcome right, and temperatures within 50 K, better than guessing their median and 75% in order). So did an earlier version, whose cases guided its changes. It ran at its own doses, on flat faces, and is fitted to no case, but wasn't built blind to any. Growth counted, self-limited or not, at any temperature that the paper tried, unless one foreign solid stayed favoured. The figures are rev-vdW-DF2's. Its new cases are too few for a pass. Of 6 processes that grew the metal, it grew it in 3, but all of those are just old cases with one more dose. In 6 that grew an oxide or a nitride, it grew no metal, but nothing else either. For 7 precursors, its temperatures of decomposition were a mean 219 K from the published ones (42% of the absolute temperature; +162 K with its sign), or 120 K (23%; +40 K) if their carbon can become graphite, against 85 K for guessing their median. Many of the published ones are only upper bounds, and one is disputed. On the old cases, which are no test of the changes, it grew the metal in 19 of the 24 that did (RPBE in 4, and rev-vdW-DF2 in 2 if every adsorbate crowds every other), and wrongly in 3 of the 11 that didn't. It was off by 78 K (16%; +58 K) in 18 lowest reported temperatures of growth, against 47 K for guessing, and by 267 K (50%; +255 K) in 8 of decomposition, or 126 K (24%; +37 K) with graphite, against 86 K. Temperatures outside 50 to 650 °C count as those ends, and without graphite 9 of the 15 precursors didn't decompose below 650 °C. Most of the processes that grew the metal burn the ligands of Ru, Rh or Ir, and none confirms the model's growth from a chloride, or of a silicide or an aluminide. The model also missed our pass mark on published processes for Co, Cu, Ni, Pt, W and four nitrides, with no silicide or aluminide among them. They were listed beforehand, but the model was then changed after runs on closely related cycles, and a few weren't calculated. In rev-vdW-DF2 it grew the metal in 13 of 15 that did (7 if every adsorbate crowds every other, and 4 in RPBE), though two of those were only a Cu precursor's own decomposition. The count stayed at 13 until more of nitrogen's steps were added, which made it 14, but that came after these results had been seen, so the gain is no test. It grew the metal in just 2 of 12 more that had been set aside as poorer tests. It grew a conducting nitride in 2 of 10 that did, and only from 450 °C. Of 28 that gave an oxide, another nitride or nothing, it wrongly grew the conductor in 11 (4 with that crowding), and nothing in 14. With O₂ or O₃ as the only co-reactant, all 12 processes of Co, Cu, Ni and W really gave oxides, but it gave the metal in 7. It was off by a mean 122 K (23% of the absolute temperature; +89 K with its sign) in 11 lowest reported temperatures of growth, most of all on the nitrides, against 79 K for guessing their median. In 11 temperatures of decomposition, many only bounds and none on Cu or Ni, it was off by 264 K (51%; +264 K), or 135 K (26%; +84 K) with graphite, against 66 K. Those figures count as 650 °C the 2 that didn't grow below that, and the 7 that didn't decompose (1 with graphite)."], "members": [{"member": "Co(CH2CHCH2)(CO)3", "note": "No temperature can be given in RPBE. With shared crowding, none. The precursor's carbon has no sink in the model's main runs, so any that stays shuts the face, and limits the growth by assumption. A lack of deposition by the precursor alone, or a window's upper end, is therefore no sign that it's stable. In the other limit, if its carbon can also become graphite with no barrier, which may be too easy, the precursor alone first goes on depositing at 475 °C in rev-vdW-DF2. Only bare C atoms and chains become graphite, so any other fragments can jam the face, and delay that by over 100 K.", "rev-vdW-DF2": 748.0, "optB88-vdW": 723.0}, {"member": "Co(CO)3(NO)", "note": "No temperature can be given in rev-vdW-DF2, r²SCAN+rVV10, optB88-vdW and RPBE. The precursor's carbon has no sink in the model's main runs, so any that stays shuts the face, and limits the growth by assumption. A lack of deposition by the precursor alone, or a window's upper end, is therefore no sign that it's stable. In the other limit, if its carbon can also become graphite with no barrier, which may be too easy, the precursor alone still stops up to 650 °C in rev-vdW-DF2. Other residues, or fragments that don't reach bare C, can still shut the face, so that is no sign of stability either. Near or below the simulated amounts of N* and O*, DFT's layers rebuild the face or react, so their saturation is unsure, and a real face may go on reacting."}, {"member": "Co(EtCp)2", "note": "No temperature can be given in RPBE. With shared crowding, none. Any metal from the precursor by itself grows at this compound face's rates, though it would soon cover the face, so such growth may be false. The precursor's carbon has no sink in the model's main runs, so any that stays shuts the face, and limits the growth by assumption. A lack of deposition by the precursor alone, or a window's upper end, is therefore no sign that it's stable. In the other limit, if its carbon can also become graphite with no barrier, which may be too easy, the precursor alone first goes on depositing at 400 °C in rev-vdW-DF2. Only bare C atoms and chains become graphite, so any other fragments can jam the face, and delay that by over 100 K.", "rev-vdW-DF2": 673.0, "optB88-vdW": 698.0}, {"member": "Co(Me-amd)2", "note": "No temperature can be given in RPBE. With shared crowding, none. The precursor's carbon has no sink in the model's main runs, so any that stays shuts the face, and limits the growth by assumption. A lack of deposition by the precursor alone, or a window's upper end, is therefore no sign that it's stable. In the other limit, if its carbon can also become graphite with no barrier, which may be too easy, the precursor alone first goes on depositing at 350 °C in rev-vdW-DF2. Only bare C atoms and chains become graphite, so any other fragments can jam the face, and delay that by over 100 K. Each functional takes free Co(Me-amd)2 at its own lowest spin, with 1 unpaired electron in rev-vdW-DF2, but 3 in r²SCAN+rVV10. On the face they all began from rev-vdW-DF2's spin, so one that favours another may bind it too weakly, by up to several tenths of an eV.", "rev-vdW-DF2": 623.0, "r²SCAN+rVV10": 698.0}, {"member": "Co(acac)2", "note": "No temperature can be given in rev-vdW-DF2, r²SCAN+rVV10, optB88-vdW and RPBE. The precursor's carbon has no sink in the model's main runs, so any that stays shuts the face, and limits the growth by assumption. A lack of deposition by the precursor alone, or a window's upper end, is therefore no sign that it's stable. In the other limit, if its carbon can also become graphite with no barrier, which may be too easy, the precursor alone still stops up to 650 °C in rev-vdW-DF2. Other residues, or fragments that don't reach bare C, can still shut the face, so that is no sign of stability either. Each functional takes free Co(acac)2 at its own lowest spin, with 1 unpaired electron in rev-vdW-DF2, but 3 in r²SCAN+rVV10. On the face they all began from rev-vdW-DF2's spin, so one that favours another may bind it too weakly, by up to several tenths of an eV."}, {"member": "Co(acac)3", "note": "No temperature can be given in rev-vdW-DF2, r²SCAN+rVV10, optB88-vdW and RPBE. The precursor's carbon has no sink in the model's main runs, so any that stays shuts the face, and limits the growth by assumption. A lack of deposition by the precursor alone, or a window's upper end, is therefore no sign that it's stable. In the other limit, if its carbon can also become graphite with no barrier, which may be too easy, the precursor alone still stops up to 650 °C in rev-vdW-DF2. Other residues, or fragments that don't reach bare C, can still shut the face, so that is no sign of stability either."}, {"member": "Co(iPr-amd)2", "note": "No temperature can be given in RPBE. With shared crowding, none. As the precursor lands, a ligand already lets go of much of its hold on the metal, so its binding includes that, and its first barriers aren't those of the whole molecule. Whether a search finds such a form is partly chance, and can make similar precursors' binding differ by over 2 eV. The precursor's carbon has no sink in the model's main runs, so any that stays shuts the face, and limits the growth by assumption. A lack of deposition by the precursor alone, or a window's upper end, is therefore no sign that it's stable. In the other limit, if its carbon can also become graphite with no barrier, which may be too easy, the precursor alone first goes on depositing at 375 °C in rev-vdW-DF2. Only bare C atoms and chains become graphite, so any other fragments can jam the face, and delay that by over 100 K. Each functional takes free Co(iPr-amd)2 at its own lowest spin, with 1 unpaired electron in rev-vdW-DF2, but 3 in r²SCAN+rVV10 and 3 in RPBE. On the face they all began from rev-vdW-DF2's spin, so one that favours another may bind it too weakly, by up to several tenths of an eV.", "r²SCAN+rVV10": 698.0, "optB88-vdW": 623.0}, {"member": "Co(iPr-dad)2", "note": "No temperature can be given in RPBE. With shared crowding, none. The precursor's carbon has no sink in the model's main runs, so any that stays shuts the face, and limits the growth by assumption. A lack of deposition by the precursor alone, or a window's upper end, is therefore no sign that it's stable. In the other limit, if its carbon can also become graphite with no barrier, which may be too easy, the precursor alone first goes on depositing at 500 °C in rev-vdW-DF2. Only bare C atoms and chains become graphite, so any other fragments can jam the face, and delay that by over 100 K.", "rev-vdW-DF2": 773.0, "r²SCAN+rVV10": 848.0, "optB88-vdW": 773.0}, {"member": "Co(tmeda)Cl2", "note": "No temperature can be given in RPBE. With shared crowding, none. Any metal from the precursor by itself grows at this compound face's rates, though it would soon cover the face, so such growth may be false. The precursor's carbon has no sink in the model's main runs, so any that stays shuts the face, and limits the growth by assumption. A lack of deposition by the precursor alone, or a window's upper end, is therefore no sign that it's stable. In the other limit, if its carbon can also become graphite with no barrier, which may be too easy, the precursor alone first goes on depositing at 400 °C in rev-vdW-DF2. Only bare C atoms and chains become graphite, so any other fragments can jam the face, and delay that by over 100 K.", "rev-vdW-DF2": 673.0, "r²SCAN+rVV10": 773.0}, {"member": "Co2(CO)8", "note": "With shared crowding, 473 K. Any metal from the precursor by itself grows at this compound face's rates, though it would soon cover the face, so such growth may be false. The precursor's carbon has no sink in the model's main runs, so any that stays shuts the face, and limits the growth by assumption. A lack of deposition by the precursor alone, or a window's upper end, is therefore no sign that it's stable. In the other limit, if its carbon can also become graphite with no barrier, which may be too easy, the precursor alone first goes on depositing at 225 °C in rev-vdW-DF2. Only bare C atoms and chains become graphite, so any other fragments can jam the face, and delay that by over 100 K.", "rev-vdW-DF2": 498.0, "r²SCAN+rVV10": 448.0, "optB88-vdW": 448.0}, {"member": "CoCp(CO)2", "note": "With shared crowding, 748 K. As the precursor lands, a ligand already lets go of much of its hold on the metal, so its binding includes that, and its first barriers aren't those of the whole molecule. Whether a search finds such a form is partly chance, and can make similar precursors' binding differ by over 2 eV. The precursor's carbon has no sink in the model's main runs, so any that stays shuts the face, and limits the growth by assumption. A lack of deposition by the precursor alone, or a window's upper end, is therefore no sign that it's stable. In the other limit, if its carbon can also become graphite with no barrier, which may be too easy, the precursor alone first goes on depositing at 450 °C in rev-vdW-DF2. Only bare C atoms and chains become graphite, so any other fragments can jam the face, and delay that by over 100 K.", "rev-vdW-DF2": 723.0, "r²SCAN+rVV10": 748.0, "optB88-vdW": 748.0, "RPBE": 898.0}]}, {"quantity": "the width of the film's window of self-limited growth up to 400 °C, in K (25 for each temperature in it)", "methods_and_checks": ["Our own mean-field simulations of thermal ALD on one face of the film, every 25 °C from 50 to 650 °C, with rate constants from plane-wave DFT: rev-vdW-DF2's structures and vibrations, and each functional's single points. Doses are 10 Pa of the precursor for 2 s and 100 Pa of each co-reactant for 10 s. optB88-vdW is close kin to rev-vdW-DF2, and RPBE has no dispersion, which can give a molecule a false barrier to landing. The model has only the film's own surface and buries free carbon only where a quantity says so, so it can miss the decomposition that ends a real window. It assumes that by-products never return, so that an uphill cycle can run, that a dose of Si or B limits itself, and that just one layer of a compound film can react in a cycle, and mixes freely. It also assumes that H and a co-reactant's own species don't crowd the precursor's, though in DFT's layers they do. Many windows rest on that, so a note gives rev-vdW-DF2's value with shared crowding where it differs. Each cycle has its own list of steps, whose choice can change a carbon-bearing precursor's growth hundreds of times, and decide whether there is any. A full layer can jam, since a step's products need their whole size in it, which can give a false lack of growth. Growth can be very sensitive to those sizes: making one residue 7% smaller cut one cycle's a hundredfold, and giving fragments that differ only in H their own sizes, in place of one, moved some onsets by over 200 K, in several functionals alike. Growth counts as the film's where it's near its composition, the precursor doesn't go on depositing with its residues, and no one foreign solid stays favoured, with over one atom a nm² of its foreign elements on the face, through all the doses (in unlimited growth, the precursor's) of the last cycle, or of most of the last ones where they swing. One usually is after some dose, so a real film may be impure. Growth doesn't count as self-limited where a longer dose of the precursor, or of a co-reactant with Al or Zn, was found to raise the deposit steeply, to several layers. All four functionals put every checked deposition from a halide, a carbonyl or RuO4 too far uphill, by about half of its enthalpy's mean size, so a lack of growth, or etching, may be false even where they agree. This model missed our pass mark against published processes (70% of each outcome right, and temperatures within 50 K, better than guessing their median and 75% in order). So did an earlier version, whose cases guided its changes. It ran at its own doses, on flat faces, and is fitted to no case, but wasn't built blind to any. Growth counted, self-limited or not, at any temperature that the paper tried, unless one foreign solid stayed favoured. The figures are rev-vdW-DF2's. Its new cases are too few for a pass. Of 6 processes that grew the metal, it grew it in 3, but all of those are just old cases with one more dose. In 6 that grew an oxide or a nitride, it grew no metal, but nothing else either. For 7 precursors, its temperatures of decomposition were a mean 219 K from the published ones (42% of the absolute temperature; +162 K with its sign), or 120 K (23%; +40 K) if their carbon can become graphite, against 85 K for guessing their median. Many of the published ones are only upper bounds, and one is disputed. On the old cases, which are no test of the changes, it grew the metal in 19 of the 24 that did (RPBE in 4, and rev-vdW-DF2 in 2 if every adsorbate crowds every other), and wrongly in 3 of the 11 that didn't. It was off by 78 K (16%; +58 K) in 18 lowest reported temperatures of growth, against 47 K for guessing, and by 267 K (50%; +255 K) in 8 of decomposition, or 126 K (24%; +37 K) with graphite, against 86 K. Temperatures outside 50 to 650 °C count as those ends, and without graphite 9 of the 15 precursors didn't decompose below 650 °C. Most of the processes that grew the metal burn the ligands of Ru, Rh or Ir, and none confirms the model's growth from a chloride, or of a silicide or an aluminide. The model also missed our pass mark on published processes for Co, Cu, Ni, Pt, W and four nitrides, with no silicide or aluminide among them. They were listed beforehand, but the model was then changed after runs on closely related cycles, and a few weren't calculated. In rev-vdW-DF2 it grew the metal in 13 of 15 that did (7 if every adsorbate crowds every other, and 4 in RPBE), though two of those were only a Cu precursor's own decomposition. The count stayed at 13 until more of nitrogen's steps were added, which made it 14, but that came after these results had been seen, so the gain is no test. It grew the metal in just 2 of 12 more that had been set aside as poorer tests. It grew a conducting nitride in 2 of 10 that did, and only from 450 °C. Of 28 that gave an oxide, another nitride or nothing, it wrongly grew the conductor in 11 (4 with that crowding), and nothing in 14. With O₂ or O₃ as the only co-reactant, all 12 processes of Co, Cu, Ni and W really gave oxides, but it gave the metal in 7. It was off by a mean 122 K (23% of the absolute temperature; +89 K with its sign) in 11 lowest reported temperatures of growth, most of all on the nitrides, against 79 K for guessing their median. In 11 temperatures of decomposition, many only bounds and none on Cu or Ni, it was off by 264 K (51%; +264 K), or 135 K (26%; +84 K) with graphite, against 66 K. Those figures count as 650 °C the 2 that didn't grow below that, and the 7 that didn't decompose (1 with graphite)."], "members": [{"member": "Co(CH2CHCH2)(CO)3", "note": "The precursor's carbon has no sink in the model's main runs, so any that stays shuts the face, and limits the growth by assumption. A lack of deposition by the precursor alone, or a window's upper end, is therefore no sign that it's stable. In the other limit, if its carbon can also become graphite with no barrier, which may be too easy, the precursor alone first goes on depositing at 475 °C in rev-vdW-DF2. Only bare C atoms and chains become graphite, so any other fragments can jam the face, and delay that by over 100 K.", "rev-vdW-DF2": 0.0, "r²SCAN+rVV10": 0.0, "optB88-vdW": 0.0, "RPBE": 0.0}, {"member": "Co(CO)3(NO)", "note": "The precursor's carbon has no sink in the model's main runs, so any that stays shuts the face, and limits the growth by assumption. A lack of deposition by the precursor alone, or a window's upper end, is therefore no sign that it's stable. In the other limit, if its carbon can also become graphite with no barrier, which may be too easy, the precursor alone still stops up to 650 °C in rev-vdW-DF2. Other residues, or fragments that don't reach bare C, can still shut the face, so that is no sign of stability either. Near or below the simulated amounts of N* and O*, DFT's layers rebuild the face or react, so their saturation is unsure, and a real face may go on reacting.", "rev-vdW-DF2": 0.0, "r²SCAN+rVV10": 0.0, "optB88-vdW": 0.0, "RPBE": 0.0}, {"member": "Co(EtCp)2", "note": "Any metal from the precursor by itself grows at this compound face's rates, though it would soon cover the face, so such growth may be false. The precursor's carbon has no sink in the model's main runs, so any that stays shuts the face, and limits the growth by assumption. A lack of deposition by the precursor alone, or a window's upper end, is therefore no sign that it's stable. In the other limit, if its carbon can also become graphite with no barrier, which may be too easy, the precursor alone first goes on depositing at 400 °C in rev-vdW-DF2. Only bare C atoms and chains become graphite, so any other fragments can jam the face, and delay that by over 100 K.", "rev-vdW-DF2": 0.0, "r²SCAN+rVV10": 0.0, "optB88-vdW": 0.0, "RPBE": 0.0}, {"member": "Co(Me-amd)2", "note": "The precursor's carbon has no sink in the model's main runs, so any that stays shuts the face, and limits the growth by assumption. A lack of deposition by the precursor alone, or a window's upper end, is therefore no sign that it's stable. In the other limit, if its carbon can also become graphite with no barrier, which may be too easy, the precursor alone first goes on depositing at 350 °C in rev-vdW-DF2. Only bare C atoms and chains become graphite, so any other fragments can jam the face, and delay that by over 100 K. Each functional takes free Co(Me-amd)2 at its own lowest spin, with 1 unpaired electron in rev-vdW-DF2, but 3 in r²SCAN+rVV10. On the face they all began from rev-vdW-DF2's spin, so one that favours another may bind it too weakly, by up to several tenths of an eV.", "rev-vdW-DF2": 0.0, "r²SCAN+rVV10": 0.0, "optB88-vdW": 0.0, "RPBE": 0.0}, {"member": "Co(acac)2", "note": "The precursor's carbon has no sink in the model's main runs, so any that stays shuts the face, and limits the growth by assumption. A lack of deposition by the precursor alone, or a window's upper end, is therefore no sign that it's stable. In the other limit, if its carbon can also become graphite with no barrier, which may be too easy, the precursor alone still stops up to 650 °C in rev-vdW-DF2. Other residues, or fragments that don't reach bare C, can still shut the face, so that is no sign of stability either. Each functional takes free Co(acac)2 at its own lowest spin, with 1 unpaired electron in rev-vdW-DF2, but 3 in r²SCAN+rVV10. On the face they all began from rev-vdW-DF2's spin, so one that favours another may bind it too weakly, by up to several tenths of an eV.", "rev-vdW-DF2": 0.0, "r²SCAN+rVV10": 0.0, "optB88-vdW": 0.0, "RPBE": 0.0}, {"member": "Co(acac)3", "note": "The precursor's carbon has no sink in the model's main runs, so any that stays shuts the face, and limits the growth by assumption. A lack of deposition by the precursor alone, or a window's upper end, is therefore no sign that it's stable. In the other limit, if its carbon can also become graphite with no barrier, which may be too easy, the precursor alone still stops up to 650 °C in rev-vdW-DF2. Other residues, or fragments that don't reach bare C, can still shut the face, so that is no sign of stability either.", "rev-vdW-DF2": 0.0, "r²SCAN+rVV10": 0.0, "optB88-vdW": 0.0, "RPBE": 0.0}, {"member": "Co(iPr-amd)2", "note": "As the precursor lands, a ligand already lets go of much of its hold on the metal, so its binding includes that, and its first barriers aren't those of the whole molecule. Whether a search finds such a form is partly chance, and can make similar precursors' binding differ by over 2 eV. The precursor's carbon has no sink in the model's main runs, so any that stays shuts the face, and limits the growth by assumption. A lack of deposition by the precursor alone, or a window's upper end, is therefore no sign that it's stable. In the other limit, if its carbon can also become graphite with no barrier, which may be too easy, the precursor alone first goes on depositing at 375 °C in rev-vdW-DF2. Only bare C atoms and chains become graphite, so any other fragments can jam the face, and delay that by over 100 K. Each functional takes free Co(iPr-amd)2 at its own lowest spin, with 1 unpaired electron in rev-vdW-DF2, but 3 in r²SCAN+rVV10 and 3 in RPBE. On the face they all began from rev-vdW-DF2's spin, so one that favours another may bind it too weakly, by up to several tenths of an eV.", "rev-vdW-DF2": 0.0, "r²SCAN+rVV10": 0.0, "optB88-vdW": 0.0, "RPBE": 0.0}, {"member": "Co(iPr-dad)2", "note": "The precursor's carbon has no sink in the model's main runs, so any that stays shuts the face, and limits the growth by assumption. A lack of deposition by the precursor alone, or a window's upper end, is therefore no sign that it's stable. In the other limit, if its carbon can also become graphite with no barrier, which may be too easy, the precursor alone first goes on depositing at 500 °C in rev-vdW-DF2. Only bare C atoms and chains become graphite, so any other fragments can jam the face, and delay that by over 100 K.", "rev-vdW-DF2": 0.0, "r²SCAN+rVV10": 0.0, "optB88-vdW": 0.0, "RPBE": 0.0}, {"member": "Co(tmeda)Cl2", "note": "With shared crowding, 0 K. Any metal from the precursor by itself grows at this compound face's rates, though it would soon cover the face, so such growth may be false. The precursor's carbon has no sink in the model's main runs, so any that stays shuts the face, and limits the growth by assumption. A lack of deposition by the precursor alone, or a window's upper end, is therefore no sign that it's stable. In the other limit, if its carbon can also become graphite with no barrier, which may be too easy, the precursor alone first goes on depositing at 400 °C in rev-vdW-DF2. Only bare C atoms and chains become graphite, so any other fragments can jam the face, and delay that by over 100 K. In rev-vdW-DF2 at 225 to 400 °C a dose converts or removes nearly all of the main solid in the one layer within reach, so with a deeper reach it might go on. Near or below the simulated amounts of SiCl*, DFT's layers rebuild the face or react, so their saturation is unsure, and a real face may go on reacting.", "rev-vdW-DF2": 75.0, "r²SCAN+rVV10": 0.0, "RPBE": 0.0}, {"member": "Co2(CO)8", "note": "With shared crowding, 125 K. Any metal from the precursor by itself grows at this compound face's rates, though it would soon cover the face, so such growth may be false. The precursor's carbon has no sink in the model's main runs, so any that stays shuts the face, and limits the growth by assumption. A lack of deposition by the precursor alone, or a window's upper end, is therefore no sign that it's stable. In the other limit, if its carbon can also become graphite with no barrier, which may be too easy, the precursor alone first goes on depositing at 225 °C in rev-vdW-DF2. Only bare C atoms and chains become graphite, so any other fragments can jam the face, and delay that by over 100 K. In rev-vdW-DF2 at 100 to 400 °C a dose converts or removes nearly all of the main solid in the one layer within reach, so with a deeper reach it might go on.", "rev-vdW-DF2": 0.0, "r²SCAN+rVV10": 0.0, "optB88-vdW": 0.0, "RPBE": 325.0}, {"member": "CoCl2", "note": "With shared crowding, 175 K. At 125 °C rev-vdW-DF2 favours solid CoCl2 after CoCl2, by 0.15 eV an atom. The model keeps such atoms on top, for another dose to remove, so a real film may be less pure, or that solid. For this halide the functionals may err downhill. rev-vdW-DF2's enthalpy of 1/2 [CoCl2]2(g) → Co(s) + Cl2(g) at 25 °C is 0.99 eV, 40% under ωB97M-V's 1.66 (which uses the metal's measured sublimation), and optB88-vdW's is near it. So their growth, above all by the precursor alone, may be false or begin too cold. Any metal from the precursor by itself grows at this compound face's rates, though it would soon cover the face, so such growth may be false. In rev-vdW-DF2 CoCl2's dose is over 10,000 times its vapour pressure at 50 to 225 °C, so it would probably just condense there. The model doesn't let it, so any growth there may be false. In rev-vdW-DF2 at 50 to 400 °C a dose converts or removes nearly all of the main solid in the one layer within reach, so with a deeper reach it might go on.", "rev-vdW-DF2": 150.0, "r²SCAN+rVV10": 200.0, "optB88-vdW": 100.0, "RPBE": 375.0}, {"member": "CoCp(CO)2", "note": "As the precursor lands, a ligand already lets go of much of its hold on the metal, so its binding includes that, and its first barriers aren't those of the whole molecule. Whether a search finds such a form is partly chance, and can make similar precursors' binding differ by over 2 eV. The precursor's carbon has no sink in the model's main runs, so any that stays shuts the face, and limits the growth by assumption. A lack of deposition by the precursor alone, or a window's upper end, is therefore no sign that it's stable. In the other limit, if its carbon can also become graphite with no barrier, which may be too easy, the precursor alone first goes on depositing at 450 °C in rev-vdW-DF2. Only bare C atoms and chains become graphite, so any other fragments can jam the face, and delay that by over 100 K.", "rev-vdW-DF2": 0.0, "r²SCAN+rVV10": 0.0, "optB88-vdW": 0.0, "RPBE": 0.0}, {"member": "CoH(PF3)4", "note": "Any metal from the precursor by itself grows at this compound face's rates, though it would soon cover the face, so such growth may be false. ", "rev-vdW-DF2": 0.0, "r²SCAN+rVV10": 0.0, "optB88-vdW": 0.0, "RPBE": 0.0}]}]}